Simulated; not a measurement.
{"subject": "Diffusion of S in place of Ni, with one Ni vacancy, along the (111) twin boundary of NiSi (MnP type)", "series": ["Vacancies, alone or with a guest, diffusing along the (111) twin boundary of NiSi (MnP type), in which the moving element changes", "Diffusion of S in place of Ni, with one Ni vacancy, along grain boundaries of NiSi (MnP type), in which the boundary changes"], "method": "Plane-wave PAW r²SCAN, at a cutoff of 480 eV, with no spin–orbit coupling, zero-point energy, tunnelling or entropy. The periodic cell has 240 sites and one defect, 10.1 Å from its images. Its size is fixed, as are the atoms at its second boundary, 12.7 Å away. The perfect crystal's cell has 96 sites, and meshes that are about as dense. A learned potential proposed the defect's forms and the hops between them, some of several atoms at once, within about 4.5 Å of the boundary. An optimiser of ours then relaxed on r²SCAN's forces the forms that might be lowest, and the forms and saddles of the lowest routes, aiming at 0.03 eV/Å, on 4 k-points and with a Gaussian smearing of 0.25 eV. Those runs had no spin. It passed by those of the host's hops that the potential, corrected by the case's DFT results, put about 0.3 eV or more under their route's top. Hops in which atoms pass from site to site in a ring round the cell, or that take an antisite about half its width from the rest of the defect, were left out. Each relaxed hop was traced from end to end, in steps that move no atom by more than about 1 Å, so a short one may have no points but its ends and its top. No frequencies were calculated. Each energy is a single point on 21 k-points, with a search for lower electronic states, extrapolated from a smearing of 0.15 eV. There the program solves a few k-points and interpolates to the rest, and the search's trials take a coarser mesh. The other methods are such single points on r²SCAN's deciding structures, on 21 k-points, scaled to their own volume of NiSi: PBEsol (360 eV, lengths × 0.9978) and RPBE (360 eV, lengths × 1.0162). Lengths, charges and moments are r²SCAN's. A route is a chain of hops that carries S on without end, at least partly along the named direction, and its migration barrier is its highest point over that defect's lowest form. A guest and its vacancy or extra atom travel together, within about half the cell's width, so routes on which they part are left out. Of the host's atoms only Ni was sent from site to site, so forms and routes with antisites weren't sought, though any that turned up count. They could raise or lower the barrier. Each migration barrier counts from the lowest state in its own cell, so where the boundary binds the mover it can have a higher one than the crystal and still carry more.", "known_errors": "In random cases without a gap, a second search, twice as hard and on another potential, changed the easiest direction's value by 0.03 eV on average (2% of the mean value), and by over 0.1 eV in 4 of 32, and the other direction's by 0.02 eV on average (1% of the mean value), and by over 0.1 eV in 3 of 32. In tests, mostly of metals' grain boundaries, a new search in a cell of about twice the area changed the easiest direction's value by 0.15 eV on average (8% of the mean value), and by over 0.1 eV in 7 of 12, and the other direction's by 0.13 eV on average (6% of the mean value), and by over 0.1 eV in 3 of 11. One ordered boundary or interface at 0 K isn't a real one, which is more disordered and has many routes. ", "lab_check": "Too few measurements could be compared to pass or fail our migration barriers in conducting compounds. The mean error of r²SCAN was 1.56 eV for 3 loosely measured activation energies of guests in films of TiN (205% of their size, with all of ours too high). Such measurements disagree widely, and a film may have open gaps between its grains.", "clean_boundary": {"method": "r²SCAN", "crystal": "MnP type", "disorientation_deg": 83.43, "energy_J_m2": 0.748, "excess_volume_A": 0.21, "work_of_separation_J_m2": 3.09, "roomiest_hole_radius_A": 2.15, "roomiest_hole_radius_in_the_bulk_A": 1.93, "repeat_in_coincidence_cells": 1, "found_by": "A search of 1,863 trials on interatomic potentials, ranked by the learned PET-MAD, varied the grains' slide, the boundary's number of atoms and its repeat, at the crystal's composition. r²SCAN relaxed the lowest candidates, and this is the lowest of those that ended soundly, or the simplest that ties with it.", "parted_faces": "That work of separation is to the faces that its cut leaves. "}, "doubts": ["At the boundary a lone Ni vacancy's lowest route passes through antisites in r²SCAN. Those weren't sought systematically beside the guest, so the guest's barrier may be too high, and its values don't compare with that vacancy's."], "in_the_perfect_crystal": [{"defect": "S in place of Ni, with one Ni vacancy", "searched": {"PET-MAD": {"starts": 44, "forms": 37, "paths": 223}, "r²SCAN": {"forms": 5, "paths": 4, "further_tops_looked_at": 1}}, "forms": [{"form": "A", "S": {"neighbours_A": {"Si": [2.15, 2.15, 2.18]}, "next_atom_beyond_those_A": 2.84, "Voronoi_volume_A3": 15.7, "from_the_nearest_Ni_site_A": 1.06, "Bader_charge_e": -1.65}, "emptiest_Ni_site_before_it_was_emptied": {"neighbours_A": {"Si": [2.26, 2.31, 2.31, 2.36, 2.39, 2.39], "Ni": [2.64, 2.64, 2.69, 2.69]}, "next_atom_beyond_those_A": 3.34, "Voronoi_volume_A3": 11.5}, "nearest_atom_to_that_site_now_A": 1.59, "S_to_that_A": 1.59, "over_the_lowest_form_eV": {"r²SCAN": 0.0}}, {"form": "B", "S": {"neighbours_A": {"Si": [2.1, 2.18, 2.33], "Ni": [2.2]}, "next_atom_beyond_those_A": 2.75, "Voronoi_volume_A3": 14.4, "from_the_nearest_Ni_site_A": 1.49, "Bader_charge_e": -1.51}, "emptiest_Ni_site_before_it_was_emptied": {"neighbours_A": {"Si": [2.26, 2.31, 2.31, 2.36, 2.39, 2.39], "Ni": [2.64, 2.64, 2.69, 2.69]}, "next_atom_beyond_those_A": 3.34, "Voronoi_volume_A3": 11.5}, "nearest_atom_to_that_site_now_A": 1.55, "S_to_that_A": 1.55, "over_the_lowest_form_eV": {"r²SCAN": 0.5}}, {"form": "C", "S": {"neighbours_A": {"Si": [2.12, 2.13, 2.35], "Ni": [2.16]}, "next_atom_beyond_those_A": 2.88, "Voronoi_volume_A3": 14.1, "from_the_nearest_Ni_site_A": 1.26, "Bader_charge_e": -1.52}, "emptiest_Ni_site_before_it_was_emptied": {"neighbours_A": {"Si": [2.26, 2.31, 2.31, 2.36, 2.39, 2.39], "Ni": [2.64, 2.64, 2.69, 2.69]}, "next_atom_beyond_those_A": 3.34, "Voronoi_volume_A3": 11.5}, "nearest_atom_to_that_site_now_A": 2.0, "S_to_that_A": 2.12, "over_the_lowest_form_eV": {"r²SCAN": 0.91}}, {"form": "D", "S": {"neighbours_A": {"Si": [2.14, 2.18, 2.33, 2.57], "Ni": [2.22]}, "next_atom_beyond_those_A": 3.17, "Voronoi_volume_A3": 14.5, "from_the_nearest_Ni_site_A": 1.58, "Bader_charge_e": -1.5}, "emptiest_Ni_site_before_it_was_emptied": {"neighbours_A": {"Si": [2.26, 2.31, 2.31, 2.36, 2.39, 2.39], "Ni": [2.64, 2.64, 2.69, 2.69]}, "next_atom_beyond_those_A": 3.34, "Voronoi_volume_A3": 11.5}, "nearest_atom_to_that_site_now_A": 1.76, "S_to_that_A": 1.88, "host_atoms_well_off_their_sites": 1, "over_the_lowest_form_eV": {"r²SCAN": 1.78}}], "main_hops": [{"hop": 1, "between_forms": ["B", "B"], "atoms_that_move_A": [["S", 1.42]], "S_at_the_top": {"neighbours_A": {"Si": [2.17, 2.18]}, "next_atom_beyond_those_A": 2.51, "Voronoi_volume_A3": 14.4, "Bader_charge_e": -1.33}, "top_over_its_two_ends_eV": {"r²SCAN": [0.66, 0.66]}, "top_over_the_lowest_form_eV": {"r²SCAN": 1.15}}, {"hop": 2, "between_forms": ["C", "D"], "atoms_that_move_A": [["Ni", 2.02]], "Ni_at_the_top": {"neighbours_A": {"S": [2.12], "Si": [2.13, 2.25, 2.27, 2.62], "Ni": [2.42, 2.59]}, "next_atom_beyond_those_A": 3.07, "Voronoi_volume_A3": 12.5, "Bader_charge_e": -0.4}, "top_over_its_two_ends_eV": {"r²SCAN": [1.23, 0.37]}, "top_over_the_lowest_form_eV": {"r²SCAN": 2.14}}], "lowest_route_in_any_direction": {"hops_in_a_repeat": 12, "repeat_A": 3.34, "highest_hop": 2, "migration_barrier_eV": {"r²SCAN": 2.14, "PBEsol": 1.97, "RPBE": 1.83}}}], "at_the_boundary": [{"defect": "S in place of Ni, with one Ni vacancy", "searched": {"PET-MAD": {"starts": 159, "forms": 303, "paths": 495}, "r²SCAN": {"forms": 13, "paths": 5, "further_tops_looked_at": 15}}, "forms": [{"form": "A", "S": {"height_A": 0.38, "neighbours_A": {"Si": [2.16, 2.36, 2.54], "Ni": [2.2, 2.26]}, "next_atom_beyond_those_A": 2.87, "Voronoi_volume_A3": 15.0, "from_the_nearest_Ni_site_A": 1.69}, "emptiest_Ni_site_before_it_was_emptied": {"height_A": 1.55, "neighbours_A": {"Si": [2.32, 2.32, 2.33, 2.34, 2.36], "Ni": [2.62, 2.64, 2.69, 2.69]}, "next_atom_beyond_those_A": 3.11, "Voronoi_volume_A3": 12.7}, "nearest_atom_to_that_site_now_A": 1.72, "S_to_that_A": 1.72, "over_the_lowest_form_eV": {"r²SCAN": 0.0}}, {"form": "B", "S": {"height_A": 0.75, "neighbours_A": {"Ni": [2.18, 2.3], "Si": [2.35, 2.47, 2.63, 2.79]}, "next_atom_beyond_those_A": 2.9, "Voronoi_volume_A3": 14.5, "from_the_nearest_Ni_site_A": 0.88}, "emptiest_Ni_site_before_it_was_emptied": {"height_A": 0.0, "neighbours_A": {"Si": [2.33, 2.33, 2.37, 2.37, 2.58, 2.58], "Ni": [2.7, 2.75, 2.75, 2.93, 2.93]}, "next_atom_beyond_those_A": 3.51, "Voronoi_volume_A3": 12.9}, "nearest_atom_to_that_site_now_A": 2.08, "S_to_that_A": 3.75, "over_the_lowest_form_eV": {"r²SCAN": 0.64}}, {"form": "C", "S": {"height_A": 0.9, "neighbours_A": {"Si": [2.11, 2.26], "Ni": [2.14, 2.29]}, "next_atom_beyond_those_A": 2.7, "Voronoi_volume_A3": 15.4, "from_the_nearest_Ni_site_A": 1.98}, "emptiest_Ni_site_before_it_was_emptied": {"height_A": 1.55, "neighbours_A": {"Si": [2.32, 2.32, 2.33, 2.34, 2.36], "Ni": [2.62, 2.64, 2.69, 2.69]}, "next_atom_beyond_those_A": 3.11, "Voronoi_volume_A3": 12.7}, "nearest_atom_to_that_site_now_A": 2.05, "S_to_that_A": 2.34, "host_atoms_well_off_their_sites": 1, "over_the_lowest_form_eV": {"r²SCAN": 1.65}}], "main_hops": [{"hop": 1, "between_forms": ["B", "C"], "atoms_that_move_A": [["S", 1.9], ["Si", 1.61]], "S_at_the_top": {"height_A": 0.66, "neighbours_A": {"Si": [2.13, 2.26, 2.61], "Ni": [2.21, 2.42]}, "next_atom_beyond_those_A": 2.77, "Voronoi_volume_A3": 14.9}, "top_over_its_two_ends_eV": {"r²SCAN": [1.81, 0.8]}, "top_over_the_lowest_form_eV": {"r²SCAN": 2.45}}], "lowest_route_along_[1-10]": {"hops_in_a_repeat": 11, "repeat_A": {"[1-10]": 1.83, "normal to [1-10]": 6.23}, "highest_hop": 1, "migration_barrier_eV": {"r²SCAN": 2.45, "PBEsol": 2.59, "RPBE": 2.24}}, "lowest_route_along_the_normal_to_[1-10]": {"hops_in_a_repeat": 11, "repeat_A": {"[1-10]": 1.83, "normal to [1-10]": 6.23}, "highest_hop": 1, "migration_barrier_eV": {"r²SCAN": 2.45, "PBEsol": 2.59, "RPBE": 2.24}}}], "result": {"in the perfect crystal": {"migration_barrier_eV": {"r²SCAN": 2.14, "PBEsol": 1.97, "RPBE": 1.83}}, "along [1-10]": {"migration_barrier_eV": {"r²SCAN": 2.45, "PBEsol": 2.59, "RPBE": 2.24}}, "along the normal to [1-10]": {"migration_barrier_eV": {"r²SCAN": 2.45, "PBEsol": 2.59, "RPBE": 2.24}}, "segregation_energy_eV_negative_if_bound": {"r²SCAN": -1.22, "PBEsol": -1.37, "RPBE": -1.09}, "easiest_top_over_the_lowest_state_in_the_perfect_crystal_eV": {"r²SCAN": 1.22, "PBEsol": 1.21, "RPBE": 1.14}, "easiest_direction_less_the_perfect_crystal_eV": {"r²SCAN": 0.3, "PBEsol": 0.61, "RPBE": 0.4}, "agreement": "The methods agree on the sign. In r²SCAN, PBEsol and RPBE the migration barrier is higher along the boundary. They span 0.31 eV, or 51% of the largest.", "with_the_segregation_energy_counted": {"about": "That difference plus the segregation energy is the change in the activation energy of the flux that this defect carries, while it's dilute and in equilibrium with the perfect crystal. A strongly bound one soon fills its sites, and then gains less. Another defect may carry more.", "easiest_direction_less_the_perfect_crystal_eV": {"r²SCAN": -0.92, "PBEsol": -0.76, "RPBE": -0.69}, "agreement": "The methods agree on the sign. In r²SCAN, PBEsol and RPBE that flux has a lower activation energy along the boundary. They span 0.23 eV, or 25% of the largest."}, "log10_rates": {"about": "The common logarithm of (kT/h) exp(−E/kT), per second, with that migration barrier as E. The prefactor is assumed, and entropies and correlation are left out, so it may be off by a few powers of ten. It's for a defect that is already there.", "at_100_C": {"easiest direction": {"r²SCAN": -20.2, "PBEsol": -22.1, "RPBE": -17.4, "spread": 4.7}, "perfect crystal": {"r²SCAN": -16.0, "PBEsol": -13.7, "RPBE": -11.8, "spread": 4.2}}, "at_400_C": {"easiest direction": {"r²SCAN": -5.2, "PBEsol": -6.2, "RPBE": -3.6, "spread": 2.6}, "perfect crystal": {"r²SCAN": -2.9, "PBEsol": -1.6, "RPBE": -0.6, "spread": 2.3}}}}, "structures": {"of": "S in place of Ni, with one Ni vacancy, at the boundary, relaxed in r²SCAN", "cell_A": [[10.3848, 6.2326, 0.0], [-7.9396, 6.2326, 0.0], [0.0, 0.0, 25.4229]], "boundary_at_z_A": 12.71, "symbols": "Si Si Si Si Si Si Si Si Si Si Si Si Si Si Si Si Si Si Si Si Si Si Si Si Ni Ni Ni Ni Ni Ni Ni Ni Ni Ni Ni Ni Ni Ni Ni Ni Ni Ni Si Si Si Si Si Si Si Si Si Si Si Si Si Si Si Si Si Si Si Si Si Si Si Si Si Si Si Si Si Si Si Si Si Si Si Si Si Si Si Si Si Si Si Si Si Si Si Si Si Si Si Si Si Si Si Si Si Si Si Si Si Si Si Si Si Si Si Si Si Si Si Si Si Si Si Si Si Si Si Si Si Si Si Si Si Si Si Si Si Si Si Si Si Si Si Si Ni Ni Ni Ni Ni Ni Ni Ni Ni Ni Ni Ni Ni Ni Ni Ni Ni Ni Ni Ni Ni Ni Ni Ni Ni Ni Ni Ni Ni Ni Ni Ni Ni Ni Ni Ni Ni Ni Ni Ni Ni Ni Ni Ni Ni Ni Ni Ni Ni Ni Ni Ni Ni Ni Ni Ni Ni Ni Ni Ni Ni Ni Ni Ni Ni Ni Ni Ni Ni Ni Ni Ni Ni Ni Ni Ni Ni Ni Ni Ni Ni Ni Ni Ni Ni Ni Ni Ni Ni Ni Ni Ni Ni Ni Ni Ni Ni Ni Ni Ni S", "lowest_form_A": [[3.91, 1.01, 1.13], [-0.04, 3.24, 1.3], [3.63, 4.26, 1.33], [1.5, 0.35, 1.65], [1.5, 0.35, 23.77], [3.63, 4.26, 24.09], [-0.04, 3.24, 24.12], [3.91, 1.01, 24.29], [2.08, 7.24, 1.13], [-1.87, 9.48, 1.3], [1.79, 10.5, 1.33], [-0.33, 6.58, 1.65], [-0.33, 6.58, 23.77], [1.79, 10.5, 24.09], [-1.87, 9.48, 24.12], [2.08, 7.24, 24.29], [8.19, 7.24, 1.13], [4.24, 9.48, 1.3], [7.9, 10.5, 1.33], [5.78, 6.58, 1.65], [5.78, 6.58, 23.77], [7.9, 10.5, 24.09], [4.24, 9.48, 24.12], [8.19, 7.24, 24.29], [-0.79, 5.01, 0.0], [0.1, 1.31, 0.0], [2.18, 2.55, 1.3], [1.4, 5.04, 1.55], [1.4, 5.04, 23.87], [2.18, 2.55, 24.12], [-2.62, 11.25, 0.0], [-1.73, 7.55, 0.0], [0.35, 8.78, 1.3], [-0.43, 11.27, 1.55], [-0.43, 11.27, 23.87], [0.35, 8.78, 24.12], [3.48, 11.25, 0.0], [4.38, 7.55, 0.0], [6.46, 8.78, 1.3], [5.68, 11.27, 1.55], [5.68, 11.27, 23.87], [6.46, 8.78, 24.12], [2.14, 2.17, 3.5], [1.82, 5.47, 3.81], [4.28, 4.5, 3.88], [-0.3, 1.54, 4.24], [0.32, 3.43, 5.97], [1.83, 0.5, 6.34], [2.45, 5.7, 6.42], [3.97, 2.79, 6.77], [4.58, 4.69, 8.44], [0.0, 1.7, 8.78], [2.47, 0.75, 8.96], [2.1, 4.04, 9.41], [2.78, 5.81, 11.09], [0.41, 1.88, 11.25], [4.25, 3.01, 11.36], [0.41, 5.18, 11.49], [0.36, 5.23, 13.77], [4.4, 3.04, 14.05], [0.49, 1.94, 14.16], [2.79, 5.87, 14.34], [2.15, 4.05, 16.22], [2.48, 0.77, 16.53], [-0.0, 1.76, 16.65], [4.59, 4.71, 16.96], [3.98, 2.8, 18.67], [2.46, 5.74, 19.02], [1.83, 0.5, 19.11], [0.31, 3.44, 19.47], [-0.3, 1.54, 21.18], [4.29, 4.5, 21.54], [1.82, 5.48, 21.61], [2.14, 2.18, 21.92], [0.31, 8.4, 3.5], [-0.02, 11.71, 3.81], [2.45, 10.73, 3.88], [-2.14, 7.76, 4.25], [-1.53, 9.66, 5.96], [-0.01, 6.71, 6.33], [0.62, 11.96, 6.38], [2.13, 9.02, 6.74], [2.72, 10.89, 8.42], [-1.87, 7.95, 8.81], [0.61, 6.97, 8.9], [0.3, 10.27, 9.21], [0.92, 12.1, 11.06], [-1.19, 8.17, 11.35], [2.47, 9.21, 11.4], [-1.47, 11.44, 11.58], [-1.43, 11.46, 13.85], [2.5, 9.23, 13.99], [-1.13, 8.23, 14.04], [0.97, 12.12, 14.38], [0.33, 10.3, 16.23], [0.62, 6.98, 16.51], [-1.82, 7.96, 16.59], [2.76, 10.92, 16.97], [2.14, 9.03, 18.66], [0.63, 11.97, 19.04], [0.0, 6.73, 19.1], [-1.52, 9.67, 19.47], [-2.13, 7.77, 21.18], [2.45, 10.73, 21.54], [-0.01, 11.72, 21.62], [0.31, 8.41, 21.92], [6.41, 8.41, 3.5], [6.09, 11.71, 3.81], [8.56, 10.73, 3.88], [3.97, 7.76, 4.25], [4.58, 9.66, 5.96], [6.1, 6.73, 6.31], [6.73, 11.96, 6.4], [8.24, 9.02, 6.74], [8.83, 10.92, 8.44], [4.25, 7.94, 8.82], [6.72, 6.97, 8.9], [6.4, 10.27, 9.22], [6.98, 12.19, 11.08], [4.91, 8.2, 11.36], [8.53, 9.27, 11.4], [4.64, 11.51, 11.49], [4.61, 11.46, 13.79], [8.54, 9.27, 14.01], [4.93, 8.2, 14.03], [7.03, 12.14, 14.36], [6.42, 10.3, 16.21], [6.74, 6.99, 16.53], [4.28, 7.97, 16.59], [8.87, 10.94, 16.96], [8.25, 9.04, 18.67], [6.73, 11.97, 19.03], [6.11, 6.74, 19.11], [4.59, 9.67, 19.46], [3.97, 7.77, 21.17], [8.56, 10.73, 21.53], [6.1, 11.71, 21.61], [6.41, 8.41, 21.92], [5.38, 0.01, 2.48], [4.41, 2.52, 2.76], [0.43, 3.69, 3.68], [1.42, 0.01, 4.0], [3.55, 1.24, 5.0], [2.57, 3.73, 5.24], [-1.4, 4.95, 6.16], [5.68, 1.25, 6.53], [1.72, 2.49, 7.49], [0.74, 4.96, 7.76], [2.85, 6.19, 8.73], [3.82, 2.57, 9.07], [-0.16, 3.66, 9.93], [-1.12, 6.19, 10.21], [5.11, 1.24, 12.73], [4.24, 4.95, 12.72], [2.06, 3.67, 14.03], [2.84, 1.22, 14.24], [-1.11, 6.23, 15.15], [-0.14, 3.73, 15.46], [3.87, 2.54, 16.38], [2.86, 6.22, 16.69], [0.74, 4.99, 17.7], [1.73, 2.5, 17.98], [5.69, 1.27, 18.89], [-1.39, 4.97, 19.25], [2.58, 3.75, 20.18], [3.56, 1.25, 20.43], [1.42, 0.01, 21.43], [0.43, 3.7, 21.76], [4.41, 2.53, 22.66], [5.39, 0.02, 22.94], [3.55, 6.25, 2.49], [2.58, 8.76, 2.76], [-1.41, 9.92, 3.67], [-0.41, 6.24, 4.0], [1.71, 7.46, 5.0], [0.73, 9.96, 5.23], [-3.23, 11.2, 6.15], [3.84, 7.48, 6.53], [-0.13, 8.71, 7.47], [-1.1, 11.21, 7.71], [1.01, 12.43, 8.7], [2.01, 8.75, 9.03], [-1.95, 9.93, 9.92], [-2.95, 12.44, 10.22], [1.04, 7.42, 11.14], [0.25, 9.9, 11.42], [3.24, 7.45, 12.7], [2.36, 11.17, 12.68], [0.31, 9.93, 14.03], [1.07, 7.42, 14.26], [-2.93, 12.45, 15.19], [-1.92, 9.96, 15.51], [2.03, 8.77, 16.37], [1.04, 12.46, 16.73], [-1.09, 11.22, 17.71], [-0.11, 8.72, 17.95], [3.85, 7.5, 18.88], [-3.23, 11.2, 19.25], [0.74, 9.98, 20.18], [1.72, 7.48, 20.43], [-0.41, 6.24, 21.42], [-1.4, 9.93, 21.75], [2.58, 8.76, 22.66], [3.56, 6.25, 22.94], [9.66, 6.25, 2.48], [8.69, 8.76, 2.75], [4.7, 9.93, 3.67], [5.69, 6.24, 3.99], [7.82, 7.48, 4.98], [6.83, 9.97, 5.24], [2.88, 11.19, 6.16], [9.96, 7.49, 6.52], [5.98, 8.71, 7.47], [5.0, 11.21, 7.72], [7.11, 12.45, 8.74], [8.12, 8.76, 9.02], [4.12, 9.92, 9.94], [3.13, 12.4, 10.15], [7.14, 7.41, 11.15], [6.34, 9.91, 11.42], [9.26, 7.47, 12.73], [8.4, 11.18, 12.7], [6.34, 9.93, 14.01], [7.15, 7.43, 14.28], [3.2, 12.45, 15.25], [4.15, 9.95, 15.46], [8.13, 8.78, 16.39], [7.15, 12.46, 16.72], [5.01, 11.23, 17.7], [5.99, 8.73, 17.95], [9.96, 7.5, 18.9], [2.88, 11.2, 19.26], [6.85, 9.98, 20.18], [7.83, 7.48, 20.44], [5.7, 6.25, 21.42], [4.7, 9.93, 21.75], [8.69, 8.76, 22.67], [9.66, 6.25, 22.94], [2.23, 2.27, 12.33]], "top_of_the_easiest_route_A": [[3.91, 1.01, 1.13], [-0.04, 3.24, 1.3], [3.63, 4.26, 1.33], [1.5, 0.35, 1.65], [1.5, 0.35, 23.77], [3.63, 4.26, 24.09], [-0.04, 3.24, 24.12], [3.91, 1.01, 24.29], [2.08, 7.24, 1.13], [-1.87, 9.48, 1.3], [1.79, 10.5, 1.33], [-0.33, 6.58, 1.65], [-0.33, 6.58, 23.77], [1.79, 10.5, 24.09], [-1.87, 9.48, 24.12], [2.08, 7.24, 24.29], [8.19, 7.24, 1.13], [4.24, 9.48, 1.3], [7.9, 10.5, 1.33], [5.78, 6.58, 1.65], [5.78, 6.58, 23.77], [7.9, 10.5, 24.09], [4.24, 9.48, 24.12], [8.19, 7.24, 24.29], [-0.79, 5.01, 0.0], [0.1, 1.31, 0.0], [2.18, 2.55, 1.3], [1.4, 5.04, 1.55], [1.4, 5.04, 23.87], [2.18, 2.55, 24.12], [-2.62, 11.25, 0.0], [-1.73, 7.55, 0.0], [0.35, 8.78, 1.3], [-0.43, 11.27, 1.55], [-0.43, 11.27, 23.87], [0.35, 8.78, 24.12], [3.48, 11.25, 0.0], [4.38, 7.55, 0.0], [6.46, 8.78, 1.3], [5.68, 11.27, 1.55], [5.68, 11.27, 23.87], [6.46, 8.78, 24.12], [2.14, 2.18, 3.5], [1.83, 5.48, 3.8], [4.3, 4.5, 3.88], [-0.29, 1.54, 4.24], [0.33, 3.44, 5.95], [1.86, 0.51, 6.29], [2.47, 5.73, 6.39], [4.0, 2.8, 6.73], [4.62, 4.7, 8.45], [0.0, 1.8, 8.81], [2.42, 0.76, 8.81], [2.14, 4.01, 9.25], [2.75, 5.9, 11.06], [0.61, 1.97, 11.36], [4.27, 3.19, 11.36], [0.32, 5.32, 11.57], [0.39, 5.23, 13.83], [4.31, 3.03, 14.06], [0.65, 1.95, 14.0], [2.76, 5.86, 14.4], [2.11, 4.01, 16.22], [2.45, 0.72, 16.53], [-0.01, 1.74, 16.58], [4.58, 4.66, 16.98], [3.96, 2.77, 18.68], [2.44, 5.71, 19.05], [1.82, 0.5, 19.13], [0.3, 3.42, 19.47], [-0.31, 1.53, 21.17], [4.28, 4.49, 21.54], [1.82, 5.47, 21.62], [2.13, 2.17, 21.93], [0.32, 8.4, 3.49], [0.0, 11.72, 3.8], [2.47, 10.74, 3.86], [-2.11, 7.78, 4.21], [-1.5, 9.69, 5.92], [0.02, 6.71, 6.29], [0.65, 11.97, 6.37], [2.19, 9.05, 6.7], [2.76, 10.93, 8.4], [-1.73, 8.04, 8.68], [0.67, 7.01, 8.82], [0.34, 10.28, 9.18], [0.97, 12.13, 11.04], [-1.13, 8.2, 11.44], [2.45, 9.21, 11.39], [-1.46, 11.47, 11.59], [-1.47, 11.44, 13.86], [2.46, 9.16, 14.12], [-1.15, 8.19, 14.11], [0.91, 12.14, 14.41], [0.32, 10.27, 16.26], [0.63, 6.97, 16.6], [-1.84, 7.96, 16.65], [2.74, 10.92, 17.0], [2.14, 9.02, 18.72], [0.62, 11.96, 19.04], [-0.01, 6.72, 19.13], [-1.54, 9.65, 19.49], [-2.14, 7.76, 21.2], [2.45, 10.73, 21.55], [-0.02, 11.71, 21.62], [0.3, 8.4, 21.93], [6.42, 8.41, 3.5], [6.11, 11.71, 3.79], [8.57, 10.73, 3.88], [3.99, 7.77, 4.24], [4.62, 9.67, 5.95], [6.12, 6.75, 6.32], [6.74, 11.97, 6.32], [8.26, 9.02, 6.74], [8.87, 10.91, 8.45], [4.3, 7.92, 8.8], [6.76, 6.98, 8.9], [6.46, 10.32, 9.28], [7.13, 13.34, 10.56], [4.91, 8.2, 11.39], [8.49, 9.28, 11.44], [4.14, 11.16, 11.62], [4.58, 11.28, 13.93], [8.52, 9.26, 13.95], [4.9, 8.16, 14.07], [7.16, 12.0, 14.48], [6.41, 10.26, 16.3], [6.73, 6.95, 16.54], [4.27, 7.89, 16.65], [8.86, 10.89, 16.96], [8.24, 9.01, 18.68], [6.73, 11.96, 19.07], [6.09, 6.71, 19.12], [4.57, 9.65, 19.49], [3.97, 7.76, 21.2], [8.56, 10.73, 21.54], [6.09, 11.71, 21.62], [6.41, 8.4, 21.93], [5.39, 0.02, 2.47], [4.42, 2.53, 2.75], [0.44, 3.7, 3.66], [1.43, 0.02, 3.99], [3.57, 1.25, 4.96], [2.59, 3.74, 5.23], [-1.38, 4.96, 6.16], [5.7, 1.27, 6.48], [1.75, 2.51, 7.45], [0.76, 4.97, 7.73], [2.88, 6.19, 8.71], [3.92, 2.49, 9.05], [-0.19, 3.75, 10.02], [-1.09, 6.3, 10.1], [2.02, 3.74, 11.46], [5.1, 1.27, 12.82], [4.16, 4.97, 12.77], [2.1, 3.64, 14.03], [2.91, 1.09, 14.26], [-1.08, 6.21, 15.26], [-0.19, 3.7, 15.39], [3.85, 2.5, 16.39], [2.85, 6.18, 16.74], [0.72, 4.96, 17.72], [1.71, 2.47, 17.96], [5.68, 1.25, 18.92], [-1.4, 4.95, 19.25], [2.56, 3.72, 20.19], [3.55, 1.24, 20.45], [1.42, 0.0, 21.43], [0.42, 3.69, 21.76], [4.41, 2.52, 22.67], [5.39, 0.01, 22.94], [3.56, 6.25, 2.48], [2.59, 8.76, 2.75], [-1.39, 9.94, 3.64], [-0.4, 6.24, 3.99], [1.74, 7.48, 4.98], [0.76, 9.98, 5.2], [-3.21, 11.2, 6.17], [3.87, 7.49, 6.52], [-0.04, 8.75, 7.36], [-1.06, 11.22, 7.7], [1.04, 12.46, 8.68], [2.06, 8.78, 8.99], [-1.92, 9.96, 9.93], [-2.94, 12.45, 10.23], [1.04, 7.46, 11.07], [0.27, 9.94, 11.4], [3.2, 7.46, 12.72], [2.27, 11.08, 12.86], [0.26, 9.91, 14.05], [1.04, 7.4, 14.36], [-2.95, 12.41, 15.22], [-1.95, 9.92, 15.5], [2.02, 8.74, 16.46], [1.02, 12.45, 16.74], [-1.1, 11.19, 17.73], [-0.12, 8.72, 18.0], [3.84, 7.47, 18.92], [-3.24, 11.18, 19.26], [0.73, 9.97, 20.2], [1.71, 7.47, 20.45], [-0.42, 6.23, 21.43], [-1.41, 9.93, 21.77], [2.58, 8.76, 22.68], [3.55, 6.24, 22.94], [9.67, 6.26, 2.47], [8.7, 8.76, 2.75], [4.72, 9.93, 3.66], [5.71, 6.24, 4.0], [7.84, 7.49, 4.98], [6.86, 9.97, 5.23], [2.91, 11.21, 6.13], [9.98, 7.51, 6.53], [6.0, 8.74, 7.49], [5.05, 11.22, 7.69], [7.17, 12.44, 8.57], [8.15, 8.76, 9.02], [4.19, 9.91, 9.85], [3.15, 12.49, 10.1], [7.14, 7.42, 11.14], [6.21, 9.98, 11.54], [9.29, 7.45, 12.71], [6.35, 9.87, 14.12], [7.12, 7.41, 14.28], [3.17, 12.44, 15.21], [4.14, 9.87, 15.59], [8.12, 8.74, 16.4], [7.14, 12.44, 16.78], [4.99, 11.21, 17.75], [5.97, 8.7, 17.99], [9.95, 7.49, 18.88], [2.87, 11.2, 19.28], [6.84, 9.96, 20.2], [7.82, 7.47, 20.44], [5.69, 6.24, 21.43], [4.7, 9.92, 21.77], [8.69, 8.76, 22.67], [9.66, 6.25, 22.94], [3.32, 0.2, 12.06]]}, "run_times": ["search for forms and paths on the learned potential PET-MAD (239 atoms): 17,269 s on 16 vCPUs (AMD EPYC).", "r²SCAN relaxations of forms, paths and saddles in the DFT code, 11 runs (239 atoms): 27 to 77 s each on one H100.", "force constants on the learned potential PET-MAD, from which DFT's optimiser starts, 8 runs (239 atoms): 116 to 636 s each on 8 vCPUs (AMD EPYC, Intel Xeon).", "search for forms and paths on the learned potential PET-MAD, 11 runs (95 to 239 atoms): 3 to 2,834 s each on 8 vCPUs (AMD EPYC, Intel Xeon).", "r²SCAN single point, with a search for lower electronic states, in the DFT code, 4 runs (239 atoms): 60 to 68 s each on one H100.", "PBEsol stresses of the perfect crystal, for its lattice, in the DFT code (8 atoms): 54 s on 16 vCPUs (AMD EPYC).", "PBEsol single point, with a search for lower electronic states, in the DFT code, 2 runs (239 atoms): 31 to 33 s each on one H100.", "RPBE stresses of the perfect crystal, for its lattice, in the DFT code (8 atoms): 49 s on 16 vCPUs (AMD EPYC).", "RPBE single point, with a search for lower electronic states, in the DFT code, 2 runs (239 atoms): 32 s each on one H100.", "r²SCAN single point, with a search for lower electronic states, in the DFT code (240 atoms): 58 s on one H200.", "PBEsol single point, with a search for lower electronic states, in the DFT code (240 atoms): 27 s on one H200.", "RPBE single point, with a search for lower electronic states, in the DFT code (240 atoms): 39 s on one H200.", "r²SCAN relaxations of forms, paths and saddles in the DFT code, 9 runs (95 atoms): 157 to 842 s each on 8 vCPUs (AMD EPYC, Intel Xeon).", "r²SCAN single point, with a search for lower electronic states, in the DFT code, 7 runs (95 to 96 atoms): 362 to 1,147 s each on 8 vCPUs (AMD EPYC, AMD EPYC 9755, Intel Xeon).", "PBEsol single point, with a search for lower electronic states, in the DFT code, 3 runs (95 to 96 atoms): 172 to 273 s each on 8 vCPUs (AMD EPYC).", "RPBE single point, with a search for lower electronic states, in the DFT code, 3 runs (95 to 96 atoms): 156 to 168 s each on 8 vCPUs (AMD EPYC)."]}